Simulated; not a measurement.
{"material": "P4/mmm CoPt(001) on Pnma SrCO₃(100)", "family": "metals on semiconductors and insulators", "design": {"substrate": "SrCO3", "film": "CoPt", "fit": 1}, "method": "One abrupt interface between two stoichiometric slabs in vacuum, at 0 K, with the film strained to the substrate. Indices are on the axes of each space group's standard setting. Each crystal was relaxed beforehand in r²SCAN+rVV10 in VASP. The learned potential PET-MAD ranked its faces and endings, and with D3 chose the arrangement, and but for magnetic metals and some other magnets set the film's thinning and inner displacements and each slab's far face, which DFT holds as they are. r²SCAN+rVV10 in our DFT code (PAW, 480 eV, dipole correction) relaxed up to 6 Å on each side of the interface, and the same atoms of each slab alone, for up to three pairs of endings. The values are those of the pair with the highest work of separation less the cost of its two cuts, which is the potential's less what the bare slabs gain in DFT. Band edges are those of the unstrained bulk crystals in HSE06, plus any spin–orbit shift from r²SCAN in VASP, lined up by the atoms' potentials in each slab's middle, and followed to the interface along any field there.", "check_against_measurements": {"summary": "The barriers were compared with published measurements on 249 pairs, whatever face was measured and with a pair's two barriers related by its measured gap, and were 0.45 eV off for electrons and 0.53 for holes (root mean square), with the largest misses on wide gaps. Their differences between two substrates under one metal beat predicting none, though for electrons only narrowly without the gaps of over 5 eV, but those between two metals on one substrate didn't: they were 0.44 eV off against 0.38, though 70% of those measured at 0.2 eV or more had the right sign. The works were compared with those of 62 pairs, mostly from liquid drops on ceramics or glass and then raised by 28% (the median by which the solid metals' calculated surface energies exceed their liquids' measured surface tensions), and were 0.76 J/m² too high on average, most of all on nitrides, SiC and diamond, and their differences were worse than predicting none (1.04 against 0.54 J/m²). The dipole is unchecked. Where two metals' barriers were calculated to differ by 0.65 eV or more, the measured difference was typically a third of that, so a ranking of metals is the calculation's, and may not hold in real contacts. The 25 electron barriers that were calculated at 0.6 eV or less, with 1.5 eV or more for holes, were 0.5 eV too low on average. About a fifth of the library was added after this comparison: most of its magnets, ordered alloys and semimetals, every crystal of over 24 atoms, and those with Pr, Nd or a noble gas. Eleven electron barriers with those metals, seven of them Cr's, were then 0.77 eV off, or 0.43 without Cr on BN, which was 2.2 eV too low. Three more were stopped unfinished.", "properties": {"electron barrier": {"bar": "missed, with an error in a change of substrate of 0.63 eV, against a bar of 0.40 and 1.31 for predicting no change", "least_change_taken_as_resolved": "0.65 eV"}, "hole barrier": {"bar": "missed, with an error in a change of substrate of 0.80 eV, against a bar of 0.40 and 1.71 for predicting no change", "least_change_taken_as_resolved": "0.8 eV"}}, "failed": {"a barrier's change between two metals on one substrate": "an error of 0.44 eV, against a bar of 0.40 and 0.38 for predicting no change", "work of separation": "an error in a change of 1.04 J/m², against a bar of 0.45 and 0.54 for predicting no change"}}, "known_limit": "Against measurements of liquid metals on crystals with a gap, this method's works of separation did worse than predicting no change. They are those of ideal, clean faces, and can be many times the measured ones, above all on diamond, SiC and nitrides.", "warnings": ["Nothing tests how far the two crystals would react in time, or whether this interface could be grown. Other faces, endings or oxygen contents can give very different values."], "substrate": {"formula": "SrCO3", "space_group": "Pnma", "lattice_lengths_A": [5.914, 5.107, 8.407], "face": "(100)", "cells_in_the_ending": 1, "outer_planes_before_relaxing": "CO₃, Sr₂ at 1.0 Å, CO₃ at 1.9 Å, CO₃ at 3.0 Å", "on_the_relaxed_bare_face": "each element's outermost atom lies at a depth of 0.0 Å for C, 0.0 Å for O and 0.8 Å for Sr", "hse06_gap_eV": 6.4, "r2scan_rvv10_gap_without_spin_orbit_coupling_eV": 5.05, "spin_orbit_coupling_included": true, "bare_ionisation_energy_eV": 7.28, "bare_electron_affinity_eV": 0.88}, "film": {"formula": "CoPt", "space_group": "P4/mmm", "lattice_lengths_A": [2.672, 2.672, 3.711], "face": "(001)", "cells_in_the_ending": 1, "outer_planes_before_relaxing": "Co, Pt at 1.9 Å", "on_the_relaxed_bare_face": "each element's outermost atom lies at a depth of 0.0 Å for Co and 1.8 Å for Pt", "note": "The lattice lengths are the unstrained crystal's, and the bare levels the strained film's.", "bare_work_function_eV": 4.51}, "fit": "6 cells of CoPt(001) on 1 of SrCO₃(100), with [100] along [010], in 42.9 Å² and 118 atoms; the film is strained by +4.9% and −4.4% in the plane and −0.2% along its normal", "values": {"electron_barrier_eV": 2.26, "hole_barrier_eV": 4.15, "work_of_separation_J_per_m2": 1.08, "shortest_distance_across_A": 2.08, "interface_dipole_eV": 1.38}, "standard_errors": {}, "definitions": {"electron_barrier_eV": "The substrate's conduction edge less the Fermi level.", "hole_barrier_eV": "The Fermi level less the substrate's valence edge.", "work_of_separation_J_per_m2": "The energy to part the interface into two relaxed slabs, with the film still strained.", "shortest_distance_across_A": "The shortest distance between an atom of the substrate and one of the film.", "interface_dipole_eV": "How far joining raises the film's levels against the substrate's, from where a common vacuum level puts them."}, "search": ["the learned potential PET-MAD, with D3's dispersion, relaxed 32 placings of 2 pairs of endings, and has a work of separation of 1.33 J/m² for this one", "SrCO₃ ends, before relaxing and in one cell of its face, in CO₃, Sr₂ at 1.0 Å, CO₃ at 1.9 Å, CO₃ at 3.0 Å", "CoPt ends, before relaxing and in one cell of its face, in Co, Pt at 1.9 Å", "the potential has no spin, and was given Ni in place of Co", "in the search, ferromagnetic CoPt kept its bulk's structure throughout"], "other_endings": ["in the same DFT with CoPt ending in Pt, Co at 1.9 Å, which ranks 0.31 J/m² behind: electron barrier 3.59 eV, hole barrier 2.81 eV, dipole +0.77 eV and work of separation 0.73 J/m², with a bare work function of 5.24 eV for CoPt and Pt–O nearest across (its joined cell's furthest atom, of O, moved 0.33 Å)"], "bonding": "shortest distance across 2.08 Å (Co–O, the film's atom first); contacts within 1.17 times their covalent radii and 0.7 Å of both atoms' shortest: Co–O 4.7 per nm² at 2.08 Å, Co–Sr 4.7 per nm² at 3.31–3.40 Å", "structure": {"cell_A": [[5.107, 0.0, 0.0], [0.0, 8.407, 0.0], [0.0, 0.0, 48.0]], "symbols": "C O O O Sr Sr O O O C C O O O Sr Sr O O O C C O O O Sr Sr O O O C C O O O Sr Sr O O O C C O O O Sr Sr O O O C C O O O Sr Sr O O O C C O O O Sr Sr O O O C Pt Co Pt Co Pt Co Pt Co Pt Co Pt Co Pt Co Pt Co Pt Co Pt Co Pt Co Pt Co Pt Co Pt Co Pt Co Pt Co Pt Co Pt Co Pt Co Pt Co Pt Co Pt Co Pt Co Pt Co", "substrate_atoms": 70, "positions_from_the_learned_potential_A": [[1.28, 2.13, 6.85], [0.17, 2.79, 6.88], [2.39, 2.79, 6.91], [1.28, 0.85, 6.84], [1.28, 4.83, 7.86], [3.83, 0.88, 7.68], [3.83, 5.0, 8.64], [4.94, 6.92, 8.56], [2.72, 6.92, 8.55], [3.83, 6.29, 8.61], [1.28, 2.18, 9.78], [0.16, 1.54, 9.76], [2.39, 1.54, 9.77], [1.28, 3.46, 9.88], [1.28, 7.73, 10.6], [3.83, 3.51, 10.75], [3.83, 7.68, 11.54], [4.94, 5.75, 11.62], [2.72, 5.75, 11.61], [3.83, 6.4, 11.61], [1.28, 2.03, 12.69], [0.16, 2.68, 12.69], [2.4, 2.68, 12.69], [1.28, 0.74, 12.75], [1.28, 4.91, 13.6], [3.83, 0.7, 13.69], [3.83, 4.94, 14.54], [4.95, 6.88, 14.6], [2.71, 6.88, 14.6], [3.83, 6.23, 14.6], [1.28, 2.18, 15.65], [0.16, 1.53, 15.65], [2.4, 1.53, 15.65], [1.28, 3.46, 15.71], [1.28, 7.7, 16.56], [3.83, 3.5, 16.64], [3.83, 7.67, 17.49], [4.95, 5.73, 17.55], [2.71, 5.73, 17.55], [3.83, 6.38, 17.56], [1.28, 2.03, 18.61], [0.16, 2.68, 18.61], [2.4, 2.68, 18.61], [1.28, 0.74, 18.67], [1.28, 4.91, 19.52], [3.83, 0.7, 19.6], [3.83, 4.94, 20.45], [4.95, 6.88, 20.51], [2.71, 6.88, 20.51], [3.83, 6.23, 20.51], [1.28, 2.18, 21.61], [0.16, 1.53, 21.61], [2.39, 1.53, 21.62], [1.28, 3.46, 21.68], [1.28, 7.71, 22.43], [3.83, 3.51, 22.52], [3.83, 7.66, 23.37], [4.94, 5.73, 23.49], [2.72, 5.73, 23.49], [3.83, 6.38, 23.47], [1.27, 2.07, 24.58], [0.16, 2.72, 24.6], [2.39, 2.72, 24.6], [1.27, 0.79, 24.59], [1.27, 4.95, 25.37], [3.83, 0.71, 25.37], [3.82, 4.99, 26.79], [4.96, 6.91, 26.29], [2.69, 6.91, 26.29], [3.82, 6.36, 26.68], [3.82, 3.02, 41.16], [2.54, 4.42, 39.31], [3.82, 3.02, 37.46], [2.54, 4.42, 35.61], [3.82, 3.02, 33.75], [2.54, 4.42, 31.9], [3.82, 3.02, 30.05], [2.54, 4.42, 28.2], [3.82, 0.22, 41.16], [2.54, 1.62, 39.31], [3.82, 0.22, 37.46], [2.54, 1.62, 35.61], [3.82, 0.22, 33.75], [2.54, 1.62, 31.9], [3.82, 0.22, 30.05], [2.54, 1.62, 28.2], [3.82, 5.82, 41.16], [2.54, 7.22, 39.31], [3.82, 5.82, 37.46], [2.54, 7.22, 35.61], [3.82, 5.82, 33.75], [2.54, 7.22, 31.9], [3.82, 5.82, 30.05], [2.54, 7.22, 28.2], [1.26, 3.02, 41.16], [5.09, 4.42, 39.31], [1.26, 3.02, 37.46], [5.09, 4.42, 35.61], [1.26, 3.02, 33.75], [5.09, 4.42, 31.9], [1.26, 3.02, 30.05], [5.09, 4.42, 28.2], [1.26, 0.22, 41.16], [5.09, 1.62, 39.31], [1.26, 0.22, 37.46], [5.09, 1.62, 35.61], [1.26, 0.22, 33.75], [5.09, 1.62, 31.9], [1.26, 0.22, 30.05], [5.09, 1.62, 28.2], [1.26, 5.82, 41.16], [5.09, 7.22, 39.31], [1.26, 5.82, 37.46], [5.09, 7.22, 35.61], [1.26, 5.82, 33.75], [5.09, 7.22, 31.9], [1.26, 5.82, 30.05], [5.09, 7.22, 28.2]], "relaxed_positions_A": [[1.28, 2.13, 6.85], [0.17, 2.79, 6.88], [2.39, 2.79, 6.91], [1.28, 0.85, 6.84], [1.28, 4.83, 7.86], [3.83, 0.88, 7.68], [3.83, 5.0, 8.64], [4.94, 6.92, 8.56], [2.72, 6.92, 8.55], [3.83, 6.29, 8.61], [1.28, 2.18, 9.78], [0.16, 1.54, 9.76], [2.39, 1.54, 9.77], [1.28, 3.46, 9.88], [1.28, 7.73, 10.6], [3.83, 3.51, 10.75], [3.83, 7.68, 11.54], [4.94, 5.75, 11.62], [2.72, 5.75, 11.61], [3.83, 6.4, 11.61], [1.28, 2.03, 12.69], [0.16, 2.68, 12.69], [2.4, 2.68, 12.69], [1.28, 0.74, 12.75], [1.28, 4.91, 13.6], [3.83, 0.7, 13.69], [3.83, 4.94, 14.54], [4.95, 6.88, 14.6], [2.71, 6.88, 14.6], [3.83, 6.23, 14.6], [1.28, 2.18, 15.65], [0.16, 1.53, 15.65], [2.4, 1.53, 15.65], [1.28, 3.46, 15.71], [1.28, 7.7, 16.56], [3.83, 3.5, 16.64], [3.83, 7.67, 17.49], [4.95, 5.73, 17.55], [2.71, 5.73, 17.55], [3.83, 6.38, 17.56], [1.28, 2.03, 18.61], [0.16, 2.68, 18.61], [2.4, 2.68, 18.61], [1.28, 0.74, 18.67], [1.28, 4.91, 19.52], [3.83, 0.7, 19.6], [3.83, 4.94, 20.45], [4.95, 6.88, 20.51], [2.71, 6.88, 20.51], [3.83, 6.23, 20.51], [1.28, 2.17, 21.57], [0.16, 1.52, 21.57], [2.39, 1.52, 21.57], [1.28, 3.45, 21.62], [1.28, 7.69, 22.49], [3.83, 3.49, 22.55], [3.83, 7.65, 23.39], [4.95, 5.71, 23.48], [2.72, 5.71, 23.48], [3.83, 6.36, 23.47], [1.29, 2.03, 24.53], [0.17, 2.68, 24.51], [2.4, 2.68, 24.53], [1.29, 0.75, 24.58], [1.28, 4.88, 25.42], [3.85, 0.71, 25.48], [3.84, 4.92, 26.6], [4.95, 6.86, 26.31], [2.72, 6.85, 26.3], [3.84, 6.21, 26.45], [3.81, 3.07, 41.25], [2.53, 4.47, 39.4], [3.81, 3.07, 37.55], [2.53, 4.47, 35.7], [3.81, 3.07, 33.85], [2.53, 4.6, 31.97], [3.81, 3.08, 30.27], [2.55, 4.18, 28.31], [3.81, 0.27, 41.25], [2.53, 1.67, 39.4], [3.81, 0.27, 37.55], [2.53, 1.67, 35.7], [3.81, 0.27, 33.85], [2.55, 1.62, 32.04], [3.81, 0.24, 30.15], [2.46, 1.71, 28.43], [3.81, 5.87, 41.25], [2.53, 7.27, 39.4], [3.81, 5.87, 37.55], [2.53, 7.27, 35.7], [3.81, 5.87, 33.85], [2.53, 7.2, 31.97], [3.81, 5.88, 30.02], [2.55, 7.53, 28.25], [1.25, 3.07, 41.25], [5.08, 4.47, 39.4], [1.25, 3.07, 37.55], [5.08, 4.47, 35.7], [1.25, 3.07, 33.85], [5.08, 4.6, 31.97], [1.25, 3.08, 30.31], [5.12, 4.19, 28.32], [1.25, 0.27, 41.25], [5.08, 1.67, 39.4], [1.25, 0.27, 37.55], [5.08, 1.67, 35.7], [1.25, 0.27, 33.85], [5.06, 1.62, 32.04], [1.25, 0.27, 30.23], [5.03, 1.72, 28.41], [1.25, 5.87, 41.25], [5.08, 7.27, 39.4], [1.25, 5.87, 37.55], [5.08, 7.27, 35.7], [1.25, 5.87, 33.85], [5.09, 7.2, 31.96], [1.25, 5.86, 29.89], [5.12, 7.54, 28.26]], "largest_force_eV_per_A": 0.046}, "run_times": ["structure search with the learned potential PET-MAD and D3 (118 atoms): 270 s on 16 vCPUs (Intel Xeon).", "r²SCAN+rVV10 potentials and edges of a bulk crystal in our DFT code (20 atoms): 7 s on 16 vCPUs (AMD EPYC).", "HSE06 band edges of a bulk crystal in our DFT code (20 atoms): 9 s on 16 vCPUs (AMD EPYC).", "r²SCAN+rVV10 relaxation of a slab in our DFT code, 6 runs (48 to 118 atoms): 37 to 3,847 s each on 16 vCPUs (AMD EPYC, Intel Xeon).", "r²SCAN+rVV10 single point of a slab in our DFT code, 2 runs (118 atoms): 678 to 682 s each on 60 vCPUs (AMD EPYC, Intel Xeon).", "r²SCAN+rVV10 single point of a slab in our DFT code, 3 runs (48 to 70 atoms): 65 to 341 s each on 16 vCPUs (AMD EPYC, Intel Xeon)."]}